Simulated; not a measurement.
{"material": "amorphous Si₄₃Al₂₃Sc₂₃Y₁₁ oxynitride with 26% N", "family": "silicate, aluminate and oxynitride glasses", "design": {"Al": 23, "Mg": 0, "Sr": 0, "La": 0, "Y": 11, "Sc": 23, "Ta": 0, "Ti": 0, "nitrogen": 26}, "nominal_atomic_percent": {"Si": 17.08, "Al": 9.13, "Sc": 9.13, "Y": 4.37, "O": 44.61, "N": 15.67}, "method": "One small cell of this glass, which a learned potential quenched from the melt. r²SCAN in the DFT code relaxed the atoms without spin, in a cell whose volume the potential had set, and HSE06 was run on the result. A gap lies between a cell's highest filled and lowest empty levels at Γ, so tail and defect states count. The formation energy is from the elements' crystals and O₂ and N₂ molecules, with no correction. The quench is many orders of magnitude faster than any real melt's, and the glass has no hydrogen or pores, so a deposited film may be denser or lighter. This composition may crystallise, unmix or lose nitrogen when it is really melted.", "check_against_measurements": "None of these values has been checked against measurements.", "atoms_in_the_cell": {"Al": 7, "N": 12, "O": 35, "Sc": 7, "Si": 13, "Y": 4}, "shows_crystalline_order": false, "formation_energy_ev_per_atom": -2.726, "r2scan_gap_ev": 3.342, "hse06_gap_ev": 4.309, "relaxation": {"converged": true, "steps": 10, "energy_change_ev": -0.126, "largest_force_left_ev_per_angstrom": 0.047}, "structure_from_the_learned_potential": {"cubic_cell_side_angstrom": 9.903, "positions_angstrom": {"Al": [[5.656, 8.989, 3.231], [5.695, 5.165, 6.286], [6.537, 0.41, 0.87], [3.537, 4.082, 3.803], [5.7, 5.856, 3.525], [6.193, 9.442, 5.897], [1.208, 3.183, 6.457]], "N": [[0.068, 1.911, 5.44], [9.509, 8.42, 1.783], [5.35, 0.525, 4.567], [4.806, 7.381, 2.732], [4.295, 5.698, 4.876], [5.19, 4.13, 2.791], [8.28, 6.878, 9.65], [5.781, 1.3, 8.444], [7.791, 0.15, 6.738], [2.046, 6.651, 6.419], [2.135, 3.219, 8.004], [0.278, 6.273, 4.27]], "O": [[2.837, 5.431, 9.858], [1.122, 0.473, 0.837], [6.896, 2.138, 1.429], [2.514, 4.009, 5.451], [5.765, 5.706, 9.886], [0.951, 8.233, 9.211], [1.506, 3.123, 0.713], [2.881, 9.292, 4.611], [8.083, 0.505, 9.557], [3.392, 2.134, 3.675], [7.764, 2.734, 4.306], [2.339, 5.171, 2.96], [6.564, 8.207, 4.714], [4.222, 5.071, 7.354], [7.755, 4.201, 0.051], [4.007, 3.048, 9.809], [4.975, 0.459, 1.91], [5.802, 8.871, 9.792], [5.84, 3.346, 6.288], [3.31, 1.272, 6.304], [8.345, 2.515, 7.954], [9.323, 1.29, 2.706], [0.018, 5.733, 1.629], [9.08, 9.345, 4.439], [0.456, 9.537, 6.878], [5.041, 8.875, 7.153], [0.01, 4.563, 6.379], [7.619, 6.585, 2.601], [3.458, 9.729, 9.028], [2.347, 8.123, 1.664], [7.254, 9.562, 2.425], [6.925, 5.49, 4.965], [9.175, 7.087, 6.551], [7.055, 5.332, 7.568], [0.134, 3.667, 3.19]], "Sc": [[4.224, 2.757, 7.533], [5.982, 2.204, 3.346], [5.779, 3.803, 0.805], [2.969, 7.359, 3.635], [7.895, 3.666, 6.307], [8.191, 7.039, 4.58], [9.098, 8.255, 8.249]], "Si": [[1.048, 8.753, 0.859], [2.484, 3.896, 9.52], [8.732, 6.865, 1.41], [7.274, 5.595, 9.192], [7.464, 1.158, 8.13], [0.693, 5.218, 3.016], [3.18, 5.433, 6.135], [0.48, 6.122, 5.963], [9.32, 0.347, 5.876], [3.677, 0.856, 4.76], [9.321, 2.431, 3.94], [8.856, 9.601, 2.806], [5.034, 9.681, 8.597]], "Y": [[2.5, 8.956, 7.06], [4.114, 7.092, 0.546], [3.052, 1.319, 1.087], [9.238, 2.502, 0.451]]}}, "structure_relaxed_by_dft": {"cubic_cell_side_angstrom": 9.903, "positions_angstrom": {"Al": [[5.65, 9.026, 3.216], [5.71, 5.145, 6.268], [6.513, 0.404, 0.83], [3.547, 4.112, 3.789], [5.745, 5.877, 3.499], [6.19, 9.465, 5.86], [1.239, 3.184, 6.446]], "N": [[0.067, 1.917, 5.458], [9.51, 8.407, 1.834], [5.357, 0.564, 4.543], [4.817, 7.392, 2.709], [4.32, 5.705, 4.86], [5.209, 4.105, 2.795], [8.234, 6.906, 9.695], [5.769, 1.273, 8.463], [7.766, 0.182, 6.71], [2.06, 6.649, 6.388], [2.171, 3.229, 7.986], [0.225, 6.243, 4.295]], "O": [[2.816, 5.444, 9.846], [1.177, 0.44, 0.902], [6.896, 2.143, 1.381], [2.536, 4.003, 5.424], [5.747, 5.696, 9.873], [0.914, 8.214, 9.283], [1.464, 3.142, 0.675], [2.915, 9.281, 4.596], [8.077, 0.455, 9.529], [3.36, 2.108, 3.62], [7.789, 2.763, 4.283], [2.335, 5.21, 2.976], [6.539, 8.208, 4.695], [4.238, 5.018, 7.32], [7.759, 4.234, 0.066], [3.989, 3.06, 9.826], [4.978, 0.47, 1.885], [5.78, 8.841, 9.776], [5.901, 3.334, 6.285], [3.313, 1.282, 6.265], [8.332, 2.504, 7.997], [9.329, 1.289, 2.705], [9.897, 5.727, 1.652], [9.069, 9.353, 4.459], [0.439, 9.551, 6.906], [5.042, 8.866, 7.117], [0.024, 4.556, 6.414], [7.586, 6.578, 2.63], [3.441, 9.662, 8.974], [2.346, 8.07, 1.698], [7.255, 9.594, 2.429], [6.945, 5.486, 4.972], [9.186, 7.088, 6.581], [7.059, 5.34, 7.582], [0.197, 3.655, 3.232]], "Sc": [[4.224, 2.739, 7.53], [6.036, 2.203, 3.306], [5.754, 3.819, 0.792], [3.007, 7.336, 3.634], [7.913, 3.646, 6.312], [8.178, 7.044, 4.64], [9.111, 8.226, 8.319]], "Si": [[1.06, 8.731, 0.926], [2.473, 3.912, 9.51], [8.707, 6.864, 1.45], [7.258, 5.611, 9.201], [7.443, 1.139, 8.124], [0.689, 5.227, 3.04], [3.197, 5.43, 6.118], [0.483, 6.118, 5.974], [9.308, 0.355, 5.891], [3.69, 0.863, 4.722], [9.343, 2.429, 3.938], [8.849, 9.607, 2.828], [5.023, 9.648, 8.577]], "Y": [[2.506, 8.985, 6.992], [4.096, 7.118, 0.527], [3.028, 1.386, 1.188], [9.181, 2.544, 0.402]]}}, "run_times": ["a learned potential's quench at 7 K/ps in LAMMPS, 4 melts to a run, 4 runs (398 to 403 atoms): 3,442 to 3,488 s each on 4 vCPUs (Intel Xeon).", "a learned potential's quench of 6 small cells in LAMMPS (78 atoms): 319 s on 4 vCPUs (AMD EPYC).", "r²SCAN relaxation, 6 runs (78 to 83 atoms): 35 to 73 s each on 16 vCPUs (AMD EPYC).", "r²SCAN single point, 6 runs (78 to 83 atoms): 5 to 12 s each on 16 vCPUs (AMD EPYC, Intel Xeon).", "HSE06 single point, 6 runs (78 to 83 atoms): 18 to 28 s each on 16 vCPUs (AMD EPYC, Intel Xeon)."]}